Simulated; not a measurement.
{"formula": "Tl3Cd2Cl7", "space_group": "Pbam", "property": "Bader charges", "method": {"name": "r²SCAN+rVV10, with Bader's analysis of the density", "program": "our DFT code", "known_error": "In our tests on over 100 crystals, our DFT code's and VASP's mean charges of an element differed by 0.01 e in the median, and by about 0.3 e at most, in perchlorates, where our DFT code's match a calculation with all the electrons."}, "notes": ["Sites are numbered by element in the order of the structure's list, and are given only where an element's atoms differ by 0.05 e or more.", "A Bader charge is not an oxidation state: in a salt it's usually smaller, and in an alloy it also counts how the atoms share the space.", "Our own script averages the atoms' charges, and gives any maximum of the density on a bond between two like atoms of a non-metal or metalloid to those atoms.", "The values leave out spin–orbit coupling.", "The remaining notes are on the crystal's structure and ground state.", "Without spin–orbit coupling, the gap in r²SCAN+rVV10 of a halide of Tl or Pb is typically about 10% too narrow."], "structure": {"cell": {"a": 11.822, "b": 13.324, "c": 4.241}, "sites": [["Tl", "2a", 0, 0, 0], ["Tl", "4g", 0.1219, 0.3405, 0], ["Cd", "4h", 0.207, 0.5945, 0.5], ["Cl", "2d", 0, 0.5, 0.5], ["Cl", "4g", 0.1506, 0.6875, 0], ["Cl", "4h", 0.0917, 0.1717, 0.5], ["Cl", "4h", 0.2003, 0.9267, 0.5]], "relaxed_in": "r²SCAN+rVV10", "starting_structure": "a guess, made by putting other elements into another crystal's structure, and relaxing or resizing it with learned potentials"}, "values": {"mean_charges_e": {"Tl": 0.75, "Cd": 1.19, "Cl": -0.66}, "charges_of_unlike_sites_e": {"Cl1": -0.7, "Cl2": -0.62, "Cl3": -0.68, "Cl4": -0.66}, "mean_basin_volumes_Å3": {"Tl": 29.6, "Cd": 17.9, "Cl": 29.9}}, "ground_state": {"method": "r²SCAN+rVV10", "program": "our DFT code", "energy_above_hull_meV_per_atom": 41, "magnetic_order": "none"}, "run_times": {"this_property": ["Our DFT code, r²SCAN+rVV10 single point with Bader charges (24 atoms, 72 k-points): 23 s on 16 vCPUs (Intel Xeon)."]}}